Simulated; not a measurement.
{"material": "Fm-3m Cs₂ZrCl₆(100) on I4/mmm Sr₄P₂O(001)", "family": "junctions of semiconductors and insulators", "design": {"substrate": "Sr4P2O", "film": "Cs2ZrCl6", "fit": 1}, "method": "One abrupt interface between two stoichiometric slabs in vacuum, at 0 K, with the film strained to the substrate. Indices are on the axes of each space group's standard setting. Each crystal was relaxed beforehand in r²SCAN+rVV10 in VASP. The learned potential PET-MAD ranked its faces and endings, and with D3 chose the arrangement, and but for magnetic metals and some other magnets set the film's thinning and inner displacements and each slab's far face, which DFT holds as they are. r²SCAN+rVV10 in our DFT code (PAW, 480 eV, dipole correction) relaxed up to 6 Å on each side of the interface, and the same atoms of each slab alone, for up to three pairs of endings. The values are those of the pair with the highest work of separation less the cost of its two cuts, which is the potential's less what the bare slabs gain in DFT. Band edges are those of the unstrained bulk crystals in HSE06, plus any spin–orbit shift from r²SCAN in VASP, lined up by the atoms' potentials in each slab's middle, and followed to the interface along any field there.", "check_against_measurements": {"summary": "The valence offsets were compared with published measurements on 103 pairs, whatever face was measured, and the conduction offsets on 40, many of them derived from measured gaps. They were 0.91 and 0.93 eV off (root mean square). Half of the valence offsets were within 0.38 eV, but 19 missed by over 1 eV, and the worst by 3.9 eV. Sorted afterwards, those with a face that is said to be made neutral by a partly filled plane, or with a warning of a field, did no better than predicting no change, and those with a gap of over 6 eV were about 1.2 eV off. The work and the dipole are unchecked. About a fifth of the library was added after this comparison: most of its magnets, ordered alloys and semimetals, every crystal of over 24 atoms, and those with Pr, Nd or a noble gas.", "properties": {"valence offset": {"bar": "missed, with a mean error in a change of 0.92 eV, against a bar of 0.35 and 1.76 for predicting no change", "least_change_taken_as_resolved": "0.95 eV"}, "conduction offset": {"bar": "missed, with a mean error in a change of 0.70 eV, against a bar of 0.35 and 1.42 for predicting no change", "least_change_taken_as_resolved": "0.95 eV"}}}, "known_limit": "Our DFT code often warns that a k-mesh, which is shifted off Γ, lacks the crystal's symmetry. For 107 bulk crystals with that warning, the HSE06 gaps were within 0.1 eV of VASP's. Its effect on the slabs is untested.", "warnings": ["Nothing tests how far the two crystals would react in time, or whether this interface could be grown. Other faces, endings or oxygen contents can give very different values."], "caution": "Some of these results are doubtful; see the notes after them.", "substrate": {"formula": "Sr4P2O", "space_group": "I4/mmm", "lattice_lengths_A": [4.796, 4.796, 15.947], "face": "(001)", "cells_in_the_ending": 1, "outer_planes_before_relaxing": "Sr, P at 0.6 Å, Sr₂O at 2.8 Å", "on_the_relaxed_bare_face": "each element's outermost atom lies at a depth of 0.0 Å for Sr, 0.6 Å for P and 2.6 Å for O", "hse06_gap_eV": 1.91, "r2scan_rvv10_gap_without_spin_orbit_coupling_eV": 1.52, "spin_orbit_coupling_included": true, "bare_ionisation_energy_eV": 3.77, "bare_electron_affinity_eV": 1.86}, "film": {"formula": "Cs2ZrCl6", "space_group": "Fm-3m", "lattice_lengths_A": [10.317, 10.317, 10.317], "face": "(100)", "cells_in_the_ending": 1, "outer_planes_before_relaxing": "CsCl, ZrCl₄ at 2.6 Å (the cut goes through a plane of Cs₂Cl₂, and leaves it partly filled, with CsCl)", "on_the_relaxed_bare_face": "each element's outermost atom lies at a depth of 0.0 Å for Cl, 0.3 Å for Cs and 2.5 Å for Zr", "note": "The lattice lengths are the unstrained crystal's, and the bare levels the strained film's.", "hse06_gap_eV": 4.92, "r2scan_rvv10_gap_without_spin_orbit_coupling_eV": 4.04, "spin_orbit_coupling_included": true, "bare_ionisation_energy_eV": 6.81, "bare_electron_affinity_eV": 1.89}, "fit": "2 cells of Cs₂ZrCl₆(100) on 5 of Sr₄P₂O(001), with [010] along [2-10], in 115.0 Å² and 177 atoms; the film is strained by +3.9% and +3.9% in the plane and −3.8% along its normal", "values": {"valence_offset_eV": -3.52, "conduction_offset_eV": -0.5, "work_of_separation_J_per_m2": 0.2, "shortest_distance_across_A": 3.19, "interface_dipole_eV": -0.47, "alignment": "staggered (type II), with the lower conduction edge in Cs₂ZrCl₆ and the higher valence edge in Sr₄P₂O"}, "standard_errors": {}, "definitions": {"valence_offset_eV": "The film's valence edge less the substrate's.", "conduction_offset_eV": "The film's conduction edge less the substrate's.", "work_of_separation_J_per_m2": "The energy to part the interface into two relaxed slabs, with the film still strained.", "shortest_distance_across_A": "The shortest distance between an atom of the substrate and one of the film.", "interface_dipole_eV": "How far joining raises the film's levels against the substrate's, from where a common vacuum level puts them."}, "search": ["the learned potential PET-MAD, with D3's dispersion, relaxed 32 placings, and has a work of separation of 0.28 J/m² for this one", "Sr₄P₂O ends, before relaxing and in one cell of its face, in Sr, P at 0.6 Å, Sr₂O at 2.8 Å", "Cs₂ZrCl₆ ends, before relaxing and in one cell of its face, in CsCl, ZrCl₄ at 2.6 Å (the cut goes through a plane of Cs₂Cl₂, and leaves it partly filled, with CsCl)"], "other_endings": [], "bonding": "shortest distance across 3.19 Å (Cl–Sr, the film's atom first); contacts within 1.17 times their covalent radii and 0.7 Å of both atoms' shortest: Cl–Sr 3.5 per nm² at 3.19–3.43 Å, Cs–P 1.7 per nm² at 3.67–3.69 Å, Cs–Sr 1.7 per nm² at 3.76–3.77 Å", "structure": {"cell_A": [[4.796, 9.592, 0.0], [-9.592, 4.796, 0.0], [0.0, 0.0, 57.6]], "symbols": "Sr P Sr Sr O P Sr Sr P Sr Sr O P Sr Sr P Sr Sr O P Sr Sr P Sr Sr O P Sr Sr P Sr Sr O P Sr Sr P Sr Sr O P Sr Sr P Sr Sr O P Sr Sr P Sr Sr O P Sr Sr P Sr Sr O P Sr Sr P Sr Sr O P Sr Sr P Sr Sr O P Sr Sr P Sr Sr O P Sr Sr P Sr Sr O P Sr Sr P Sr Sr O P Sr Sr P Sr Sr O P Sr Cs Cl Zr Cl Cl Cl Cl Cl Cs Cs Cl Zr Cl Cl Cl Cl Cl Cs Cs Cl Zr Cl Cl Cl Cl Cl Cs Cs Cl Zr Cl Cl Cl Cl Cl Cs Cs Cl Zr Cl Cl Cl Cl Cl Cs Cs Cl Zr Cl Cl Cl Cl Cl Cs Cs Cl Zr Cl Cl Cl Cl Cl Cs Cs Cl Zr Cl Cl Cl Cl Cl Cs", "substrate_atoms": 105, "positions_from_the_learned_potential_A": [[-4.79, 4.81, 6.88], [-2.4, 7.19, 7.45], [-2.4, 4.8, 9.59], [-4.8, 7.19, 9.6], [-4.8, 4.79, 9.48], [-2.4, 7.19, 11.8], [-4.8, 4.8, 12.44], [-2.4, 7.19, 14.83], [-0.0, 9.59, 15.47], [-4.8, 7.19, 17.62], [-2.4, 4.8, 17.62], [-2.4, 7.19, 17.62], [-4.8, 4.8, 19.78], [-2.4, 7.19, 20.41], [-4.8, 4.8, 22.81], [-2.4, 7.19, 23.44], [-2.41, 4.79, 25.58], [-4.77, 7.19, 25.8], [-4.78, 4.82, 25.37], [-2.34, 7.16, 27.79], [-0.0, 9.63, 28.29], [-4.79, 9.6, 6.88], [-2.4, 11.98, 7.45], [-2.4, 9.59, 9.59], [-4.8, 11.99, 9.6], [-4.8, 9.59, 9.48], [-2.4, 11.99, 11.8], [-4.8, 9.59, 12.44], [-2.4, 11.99, 14.83], [-4.8, 4.8, 15.47], [-4.8, 11.99, 17.62], [-2.4, 9.59, 17.62], [-2.4, 11.99, 17.62], [-4.8, 9.59, 19.78], [-2.4, 11.99, 20.41], [-4.8, 9.59, 22.81], [-2.4, 11.99, 23.44], [-2.42, 9.58, 25.7], [-4.79, 11.99, 25.52], [-4.84, 9.61, 25.8], [-2.29, 11.97, 27.73], [-4.55, 4.66, 28.71], [0.0, 0.01, 6.88], [-7.2, 7.19, 7.45], [-7.2, 4.8, 9.59], [-0.0, 2.4, 9.6], [4.8, 9.59, 9.48], [-7.19, 7.19, 11.8], [-9.59, 4.8, 12.44], [-7.19, 7.19, 14.83], [-4.8, 9.59, 15.47], [0.0, 2.4, 17.62], [-7.19, 4.8, 17.62], [-7.19, 7.19, 17.62], [-9.59, 4.8, 19.78], [-7.19, 7.19, 20.41], [-9.59, 4.8, 22.81], [-7.19, 7.19, 23.44], [-7.14, 4.86, 25.62], [-0.04, 2.38, 25.83], [-4.75, 14.35, 25.82], [-7.18, 7.18, 27.86], [-5.16, 9.87, 28.39], [0.0, 4.81, 6.88], [2.39, 7.19, 7.45], [2.4, 4.8, 9.59], [-0.0, 7.19, 9.6], [-0.0, 4.79, 9.48], [2.4, 7.19, 11.8], [0.0, 4.8, 12.44], [2.4, 7.19, 14.83], [4.8, 9.59, 15.47], [0.0, 7.19, 17.62], [-7.19, 9.59, 17.62], [2.4, 7.19, 17.62], [0.0, 4.8, 19.78], [2.4, 7.19, 20.41], [0.0, 4.8, 22.81], [2.4, 7.19, 23.44], [2.35, 4.73, 25.6], [0.0, 7.19, 25.6], [-0.02, 4.78, 25.69], [2.31, 7.2, 27.72], [-4.38, 14.04, 28.43], [0.0, 9.6, 6.88], [-2.4, 2.39, 7.45], [2.4, 9.59, 9.59], [-0.0, 11.99, 9.6], [-0.0, 9.59, 9.48], [-2.4, 2.4, 11.8], [0.0, 9.59, 12.44], [-2.4, 2.4, 14.83], [-0.0, 4.8, 15.47], [-4.8, 2.4, 17.62], [2.4, 9.59, 17.62], [-2.4, 2.4, 17.62], [0.0, 9.59, 19.78], [-2.4, 2.4, 20.41], [0.0, 9.59, 22.81], [-2.4, 2.4, 23.44], [2.43, 9.6, 25.72], [-4.81, 2.42, 25.59], [0.0, 9.59, 25.73], [-2.52, 2.44, 27.78], [-0.14, 4.96, 28.49], [1.18, 5.99, 50.39], [-0.0, 9.58, 50.72], [-0.01, 9.59, 48.23], [-3.71, 2.22, 48.22], [-1.11, 7.37, 48.21], [2.2, 8.46, 48.22], [-2.22, 10.71, 48.22], [-0.01, 9.59, 45.77], [-1.21, 1.2, 45.78], [1.19, 5.99, 45.69], [-4.8, 11.99, 45.71], [-4.8, 11.99, 43.24], [-1.27, 7.01, 43.24], [-3.54, 2.58, 43.24], [-2.59, 10.85, 43.24], [2.58, 8.32, 43.24], [-4.8, 11.99, 40.78], [1.19, 5.99, 40.76], [-1.2, 1.2, 40.76], [-0.0, 9.59, 40.74], [-0.0, 9.59, 38.28], [-3.67, 2.21, 38.28], [-1.14, 7.38, 38.28], [2.21, 8.46, 38.28], [-2.22, 10.72, 38.28], [-0.0, 9.59, 35.8], [-1.2, 1.16, 35.92], [1.27, 5.97, 35.86], [-4.81, 12.02, 35.67], [-4.8, 11.99, 33.25], [-1.19, 6.94, 33.47], [-3.62, 2.64, 33.42], [-2.53, 11.0, 33.23], [2.54, 8.2, 33.18], [-4.78, 11.94, 30.67], [-1.56, 1.32, 31.23], [-6.01, 3.59, 50.39], [-7.2, 7.19, 50.72], [-7.2, 7.19, 48.23], [-6.11, 9.42, 48.22], [-8.3, 4.97, 48.21], [-4.99, 6.06, 48.22], [0.18, 3.52, 48.22], [-7.2, 7.19, 45.77], [-3.61, 8.39, 45.78], [-6.0, 3.59, 45.69], [-2.4, 4.79, 45.71], [-2.4, 4.79, 43.24], [-8.46, 4.61, 43.24], [-5.94, 9.78, 43.24], [-0.19, 3.66, 43.24], [-4.62, 5.93, 43.24], [-2.4, 4.79, 40.78], [-6.0, 3.59, 40.76], [-3.6, 8.39, 40.76], [-7.2, 7.19, 40.74], [-7.2, 7.19, 38.28], [-6.07, 9.41, 38.28], [-8.33, 4.98, 38.28], [-4.98, 6.06, 38.28], [0.18, 3.53, 38.28], [-7.2, 7.19, 35.8], [-3.6, 8.45, 35.93], [-6.06, 3.61, 35.86], [-2.42, 4.79, 35.93], [-2.4, 4.79, 33.54], [-8.6, 4.65, 33.07], [-5.78, 9.73, 33.13], [-0.25, 3.61, 33.35], [-4.56, 5.97, 33.31], [-2.36, 4.81, 30.9], [-3.19, 8.32, 31.27]], "relaxed_positions_A": [[-4.79, 4.81, 6.88], [-2.4, 7.19, 7.45], [-2.4, 4.8, 9.59], [-4.8, 7.19, 9.6], [-4.8, 4.79, 9.48], [-2.4, 7.19, 11.8], [-4.8, 4.8, 12.44], [-2.4, 7.19, 14.83], [0.0, 9.59, 15.47], [-4.8, 7.19, 17.62], [-2.4, 4.8, 17.62], [-2.4, 7.19, 17.62], [-4.8, 4.8, 19.78], [-2.4, 7.19, 20.41], [-4.8, 4.8, 22.81], [-2.4, 7.19, 23.44], [-2.4, 4.79, 25.61], [-4.77, 7.2, 25.79], [-4.78, 4.8, 25.74], [-2.32, 7.22, 27.78], [-0.01, 9.61, 28.24], [-4.79, 9.6, 6.88], [-2.4, 11.98, 7.45], [-2.4, 9.59, 9.59], [-4.8, 11.99, 9.6], [-4.8, 9.59, 9.48], [-2.4, 11.99, 11.8], [-4.8, 9.59, 12.44], [-2.4, 11.99, 14.83], [-4.8, 4.8, 15.47], [-4.8, 11.99, 17.62], [-2.4, 9.59, 17.62], [-2.4, 11.99, 17.62], [-4.8, 9.59, 19.78], [-2.4, 11.99, 20.41], [-4.8, 9.59, 22.81], [-2.4, 11.99, 23.44], [-2.42, 9.59, 25.67], [-4.8, 11.99, 25.49], [-4.83, 9.62, 25.79], [-2.34, 11.96, 27.7], [-4.72, 4.64, 28.41], [0.0, 0.01, 6.88], [-7.2, 7.19, 7.45], [-7.2, 4.8, 9.59], [-0.0, 2.4, 9.6], [4.8, 9.59, 9.48], [-7.19, 7.19, 11.8], [-9.59, 4.8, 12.44], [-7.19, 7.19, 14.83], [-4.8, 9.59, 15.47], [0.0, 2.4, 17.62], [-7.19, 4.8, 17.62], [-7.19, 7.19, 17.62], [-9.59, 4.8, 19.78], [-7.19, 7.19, 20.41], [-9.59, 4.8, 22.81], [-7.19, 7.19, 23.44], [-7.16, 4.84, 25.6], [-0.02, 2.38, 25.85], [-4.76, 14.36, 25.82], [-7.17, 7.18, 27.84], [-5.07, 9.87, 28.32], [0.0, 4.81, 6.88], [2.39, 7.19, 7.45], [2.4, 4.8, 9.59], [-0.0, 7.19, 9.6], [-0.0, 4.79, 9.48], [2.4, 7.19, 11.8], [0.0, 4.8, 12.44], [2.4, 7.19, 14.83], [4.8, 9.59, 15.47], [0.0, 7.19, 17.62], [-7.19, 9.59, 17.62], [2.4, 7.19, 17.62], [0.0, 4.8, 19.78], [2.4, 7.19, 20.41], [0.0, 4.8, 22.81], [2.4, 7.19, 23.44], [2.36, 4.74, 25.6], [0.01, 7.19, 25.58], [-0.02, 4.79, 25.83], [2.36, 7.21, 27.71], [-4.5, 14.04, 28.34], [0.0, 9.6, 6.88], [-2.4, 2.39, 7.45], [2.4, 9.59, 9.59], [-0.0, 11.99, 9.6], [-0.0, 9.59, 9.48], [-2.4, 2.4, 11.8], [0.0, 9.59, 12.44], [-2.4, 2.4, 14.83], [0.0, 4.8, 15.47], [-4.8, 2.4, 17.62], [2.4, 9.59, 17.62], [-2.4, 2.4, 17.62], [0.0, 9.59, 19.78], [-2.4, 2.4, 20.41], [0.0, 9.59, 22.81], [-2.4, 2.4, 23.44], [2.42, 9.6, 25.69], [-4.8, 2.4, 25.57], [0.0, 9.59, 25.7], [-2.51, 2.38, 27.78], [-0.09, 5.0, 28.42], [1.19, 5.99, 50.38], [0.0, 9.59, 50.71], [-0.0, 9.59, 48.22], [-3.7, 2.23, 48.21], [-1.1, 7.37, 48.2], [2.21, 8.47, 48.21], [-2.21, 10.71, 48.21], [-0.0, 9.6, 45.76], [-1.2, 1.2, 45.77], [1.2, 6.0, 45.68], [-4.79, 11.99, 45.7], [-4.79, 11.99, 43.23], [-1.27, 7.01, 43.23], [-3.53, 2.59, 43.23], [-2.58, 10.86, 43.23], [2.58, 8.33, 43.23], [-4.79, 11.99, 40.77], [1.2, 6.0, 40.75], [-1.2, 1.2, 40.75], [0.0, 9.6, 40.73], [0.0, 9.59, 38.27], [-3.66, 2.22, 38.27], [-1.13, 7.38, 38.27], [2.22, 8.46, 38.27], [-2.21, 10.73, 38.27], [0.01, 9.59, 35.81], [-1.2, 1.14, 35.81], [1.28, 5.97, 35.75], [-4.8, 12.01, 35.71], [-4.79, 11.99, 33.24], [-1.21, 6.98, 33.48], [-3.58, 2.62, 33.46], [-2.54, 10.93, 33.3], [2.55, 8.25, 33.26], [-4.78, 11.95, 30.73], [-1.52, 1.36, 31.17], [-6.0, 3.6, 50.38], [-7.19, 7.19, 50.71], [-7.2, 7.2, 48.22], [-6.1, 9.42, 48.21], [-8.29, 4.97, 48.2], [-4.99, 6.07, 48.21], [0.19, 3.52, 48.21], [-7.2, 7.2, 45.76], [-3.6, 8.4, 45.77], [-6.0, 3.6, 45.68], [-2.39, 4.8, 45.7], [-2.4, 4.8, 43.23], [-8.46, 4.62, 43.23], [-5.93, 9.78, 43.23], [-0.18, 3.66, 43.23], [-4.61, 5.93, 43.23], [-2.4, 4.8, 40.77], [-5.99, 3.6, 40.75], [-3.6, 8.4, 40.75], [-7.19, 7.2, 40.73], [-7.19, 7.2, 38.27], [-6.06, 9.41, 38.27], [-8.33, 4.98, 38.27], [-4.98, 6.06, 38.27], [0.19, 3.53, 38.27], [-7.19, 7.19, 35.81], [-3.59, 8.45, 35.82], [-6.07, 3.63, 35.75], [-2.4, 4.79, 35.9], [-2.4, 4.8, 33.47], [-8.56, 4.64, 33.17], [-5.81, 9.73, 33.21], [-0.22, 3.63, 33.39], [-4.57, 5.97, 33.39], [-2.39, 4.81, 30.93], [-3.25, 8.26, 31.19]], "largest_force_eV_per_A": 0.037}, "notes_on_the_results": {"warnings": ["Cs₂ZrCl₆'s bare levels, and so the dipole, are those of its partly filled plane, and may be far from a real surface's. So may the line-up, where the crystals hardly bond."]}, "run_times": ["structure search with the learned potential PET-MAD and D3 (177 atoms): 274 s on 16 vCPUs (AMD EPYC).", "r²SCAN+rVV10 potentials and edges of a bulk crystal in our DFT code, 2 runs (7 to 9 atoms): 6 to 8 s each on 16 vCPUs (AMD EPYC).", "HSE06 band edges of a bulk crystal in our DFT code, 2 runs (7 to 9 atoms): 9 to 10 s each on 16 vCPUs (AMD EPYC).", "r²SCAN+rVV10 relaxation of a slab in our DFT code, 3 runs (72 to 177 atoms): 43 to 704 s each on 16 vCPUs (AMD EPYC).", "r²SCAN+rVV10 single point of a slab in our DFT code, 3 runs (72 to 177 atoms): 21 to 211 s each on 16 vCPUs (AMD EPYC, Intel Xeon)."]}